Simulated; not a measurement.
{"formula": "Ca8As5At", "space_group": "I-4", "property": "orbital make-up of the electronic states", "method": {"name": "r²SCAN+rVV10, with Löwdin's projections of the states", "program": "our DFT code", "known_error": "In our tests on 61 crystals, our DFT code and VASP agreed within 0.05 eV on a centre and 1 point on a share nine times in ten, but another choice of orbitals often changes a share by 10 to 60% of itself, and typically moves a centre by 0.1 eV, or by 0.3 for an early metal's d and 0.7 for a metal's p."}, "notes": ["Our DFT code projects the states on free atoms' orbitals, made orthogonal by Löwdin's method, and our own script averages over energy, so counts and shares are approximate.", "A shell's centre is the mean energy of the middle 80% of its filled states, over all its element's atoms, and its marks are the means around their 10% and 90% points. Its count includes its share of the bonds, so a formally empty shell has one too.", "Energies are from the valence-band top, and states are counted down to −17 eV. A shell may have gaps between its marks, so its centre is a mean and needn't be a level. Weight in a distant band can pull a mark far out, and the centre too.", "The shares of the highest filled and the lowest empty state are means over any states that are degenerate with them. Those within 0.3 eV can differ, since a flatter band nearby can outweigh that state.", "The rest of the states lies in shells that aren't named, such as most elements' outer s, or in no orbital, as between the atoms. Most metals' empty p shells aren't projected on, so their neighbours' counts and shares take in part of that weight.", "The empty d shell of Ca is projected on for the shares, and not for the counts.", "The d shell of Ca is wide enough to take in part of the neighbours' states, so its weight in the filled states can be too high.", "These states are calculated without spin–orbit coupling, which would split At 6p.", "The remaining notes are on the crystal's structure and ground state.", "Nearly all the compounds of At from which the hull is built are copies of like elements' compounds, so a missing competing phase is likelier than usual.", "Spin–orbit coupling, left out unless a result names it, is strong in At. In our r²SCAN tests it raised four astatides' formation energies by 0.2 eV per At atom, lowered KAtF₄'s by as much, and narrowed the astatides' gaps by up to 0.9 eV.", "The gap in r²SCAN+rVV10 is typically 20 to 30% too narrow, by our tests.", "With spin–orbit coupling a gap in r²SCAN+rVV10 is usually too narrow, so it needn't be nearer the real one than the gap without."], "values": {"filled_shells": {"As 4s": {"electrons_per_atom": 1.8, "centre_eV": -9.5, "lower_mark_eV": -9.8, "upper_mark_eV": -8.9}, "As 4p": {"electrons_per_atom": 5.0, "centre_eV": -1.38, "lower_mark_eV": -2.5, "upper_mark_eV": -0.5}, "At 6p": {"electrons_per_atom": 5.6, "centre_eV": -4.57, "lower_mark_eV": null, "upper_mark_eV": -3.0}}, "shares_within_0.3_eV_of_the_valence_band_top_percent": {"As 4p": 76, "Ca 3d": 19, "At 6p": 3, "the rest": 3}, "shares_within_0.3_eV_of_the_conduction_band_bottom_percent": {"Ca 3d": 81, "As 4p": 3, "As 4s": 1, "the rest": 15}, "shares_of_the_highest_filled_state_percent": {"As 4p": 80, "Ca 3d": 14, "At 6p": 4, "the rest": 2}, "shares_of_the_lowest_empty_state_percent": {"Ca 3d": 80, "As 4p": 2, "At 6p": 1, "the rest": 18}}, "structure": {"cell": {"a": 9.082, "c": 8.954}, "sites": [["Ca", "8g", 0.0687, 0.3071, 0.929], ["Ca", "8g", 0.0791, 0.1589, 0.3089], ["As", "2a", 0, 0, 0], ["As", "8g", 0.1348, 0.2473, 0.6192], ["At", "2c", 0, 0.5, 0.25]], "relaxed_in": "r²SCAN+rVV10", "starting_structure": "a guess, made by putting other elements into another crystal's structure, with its cell estimated from like compounds, by learned potentials and a fit to DFT's volumes"}, "ground_state": {"method": "r²SCAN+rVV10", "program": "our DFT code", "energy_above_hull_meV_per_atom": 13, "magnetic_order": "none"}, "notes_on_the_results": {"notes": ["Part of At 6p lies far down, among the s bands, which pull its lower mark down to −4.7 eV, so that isn't given as a value."]}, "run_times": {"this_property": ["Our DFT code, r²SCAN+rVV10 single point with density of states, 2 runs (14 atoms, 4×4×4 k-mesh, 9×9×9 k-mesh for the density of states): 51 to 57 s each on 16 vCPUs.", "Of these, the runs added for the analysis of the shells (methods run: r²SCAN+rVV10) used 15 vCPU-minutes.", "Of these, the runs added for the analysis of the band edges (methods run: r²SCAN+rVV10) used 14 vCPU-minutes.", "A calculation may also rest on runs that weren't added for it."]}}